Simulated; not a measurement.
{"series": "Adsorption of H2O on monoclinic HfO₂(001), beyond DFT", "what_changes": "how the surface is ended", "about": "These values are gathered from the members' own records, and the series may have further members that aren't given here. A pair of members is compared in the methods that have both. The methods disagree on it if two put it in opposite orders, each by more than any stated margin, and it's otherwise too close to tell if one is within that margin. Signs are counted likewise. A percentage is null where the mean size is within the margin. Agreement between methods doesn't show that they're right.", "quantities": [{"quantity": "adsorption energy, in eV", "methods_and_checks": ["Plane-wave PAW DFT, with one adsorbate in a periodic slab's cell. A learned potential proposed the poses, r²SCAN+rVV10 relaxed the best, and the other functionals took its lowest structure, which they relaxed again on metals and left as it was elsewhere, so another form may be lower in them. Each value is for the lowest structure found in which the adsorbate stays whole, counted from the clean slab and the free adsorbate, and is negative for binding. A member that reacted in every start, or in effect in its lowest structure, is missing. Reactions weren't searched for and no barrier was calculated, so a member with no remark on a lower product may be only metastable too. Members can also differ in their cell, as each one's coverage shows, and unlike surfaces in their slab's thickness and in how fully they're ended. The methods beyond DFT are single points on r²SCAN+rVV10's structures. The RPA takes the whole slab and PBEsol's orbitals, and rSE adds renormalised single excitations. A CCSD(T)-corrected value is RPA+rSE's on the slab, or failing that r²SCAN+rVV10's, plus CCSD(T)'s difference from it on a capped cluster."], "members": [{"member": "bare monoclinic HfO₂(001)", "note": "0.9 per nm²; O bonded to the surface's Hf at 2.30 Å, hydrogen-bonded; counted from a metastable form of the clean slab; the search also met a lower product of a reaction, at -2.58 eV in r²SCAN+rVV10; in RPA+rSE its class is unchecked against measurements", "RPA+rSE": -1.62, "RPA": -1.45, "r²SCAN+rVV10": -1.64, "rev-vdW-DF2": -1.41, "RPBE-D3": -1.13, "HSE06-D3": -1.51, "ωB97M-V": -1.61}, {"member": "fluorinated monoclinic HfO₂(001), with 7.6 bridging F per nm²", "note": "0.9 per nm²; O bonded to the surface's Hf at 2.26 Å, hydrogen-bonded; counted from a metastable form of the clean slab; in r²SCAN+rVV10 its class is unchecked against measurements; in RPA+rSE its class is unchecked against measurements", "RPA+rSE": -1.34, "RPA": -1.21, "r²SCAN+rVV10": -1.36, "rev-vdW-DF2": -1.19, "RPBE-D3": -1.02, "HSE06-D3": -1.24, "ωB97M-V": -1.35}, {"member": "aminated monoclinic HfO₂(001), with 3.8 bridging NH₂ and 3.8 bridging OH per nm²", "note": "0.9 per nm²; O bonded to the surface's Hf at 2.41 Å, hydrogen-bonded; counted from a metastable form of the clean slab; the search also met a lower product of a reaction, at -1.62 eV in r²SCAN+rVV10; in r²SCAN+rVV10 its class is unchecked against measurements; in RPA+rSE its class is unchecked against measurements", "RPA+rSE": -0.88, "RPA": -0.72, "r²SCAN+rVV10": -0.89, "rev-vdW-DF2": -0.73, "RPBE-D3": -0.6, "HSE06-D3": -0.78, "ωB97M-V": -0.87}, {"member": "hydroxylated monoclinic HfO₂(001), with 7.6 bridging OH per nm²", "note": "0.9 per nm²; O bonded to the surface's Hf at 2.34 Å, hydrogen-bonded; in r²SCAN+rVV10 its class is unchecked against measurements; in RPA+rSE its class is unchecked against measurements", "RPA+rSE": -1.0, "RPA": -0.83, "r²SCAN+rVV10": -1.01, "rev-vdW-DF2": -0.84, "RPBE-D3": -0.73, "HSE06-D3": -0.88, "ωB97M-V": -0.97}], "agreement": {"margin": 0.05, "all methods": {"on_each_member's_sign": {"agree": 4, "disagree": 0}, "on_each_pair's_order": {"agree": 6, "disagree": 0}}, "RPA against RPA+rSE": {"on_each_member's_sign": {"agree": 4, "disagree": 0}, "on_each_pair's_order": {"agree": 6, "disagree": 0}, "mean_difference": 0.158, "mean_absolute_difference_as_percent_of_the_mean_size": 13.0, "mean_absolute_difference_in_changes_between_members_as_percent_of_their_mean_size": 5.1}, "r²SCAN+rVV10 against RPA+rSE": {"on_each_member's_sign": {"agree": 4, "disagree": 0}, "on_each_pair's_order": {"agree": 6, "disagree": 0}, "mean_difference": -0.015, "mean_absolute_difference_as_percent_of_the_mean_size": 1.2, "mean_absolute_difference_in_changes_between_members_as_percent_of_their_mean_size": 1.6}, "rev-vdW-DF2 against RPA+rSE": {"on_each_member's_sign": {"agree": 4, "disagree": 0}, "on_each_pair's_order": {"agree": 6, "disagree": 0}, "mean_difference": 0.168, "mean_absolute_difference_as_percent_of_the_mean_size": 13.8, "mean_absolute_difference_in_changes_between_members_as_percent_of_their_mean_size": 7.4}, "RPBE-D3 against RPA+rSE": {"on_each_member's_sign": {"agree": 4, "disagree": 0}, "on_each_pair's_order": {"agree": 6, "disagree": 0}, "mean_difference": 0.34, "mean_absolute_difference_as_percent_of_the_mean_size": 28.1, "mean_absolute_difference_in_changes_between_members_as_percent_of_their_mean_size": 27.3}, "HSE06-D3 against RPA+rSE": {"on_each_member's_sign": {"agree": 4, "disagree": 0}, "on_each_pair's_order": {"agree": 6, "disagree": 0}, "mean_difference": 0.108, "mean_absolute_difference_as_percent_of_the_mean_size": 8.9, "mean_absolute_difference_in_changes_between_members_as_percent_of_their_mean_size": 2.7}, "ωB97M-V against RPA+rSE": {"on_each_member's_sign": {"agree": 4, "disagree": 0}, "on_each_pair's_order": {"agree": 6, "disagree": 0}, "mean_difference": 0.01, "mean_absolute_difference_as_percent_of_the_mean_size": 1.2, "mean_absolute_difference_in_changes_between_members_as_percent_of_their_mean_size": 4.7}}}]}